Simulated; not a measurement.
{"subject": "a clean grain boundary", "material": "TaN (WC type)", "boundary": "(31-43) twin boundary", "method": "Plane-wave PAW DFT in our DFT code, at 0 K, without vibrations or spin–orbit coupling. The cell is a periodic bicrystal of 168 atoms, with two equivalent boundaries about 13 Å apart. r²SCAN relaxed its atoms (to 0.01 eV/Å, from a shaken start in place of the program's test for saddles) and its third vector, with the other two held at r²SCAN's bulk lattice. The boundary's energy is the bicrystal's excess over the perfect crystal, on the same k-points in the plane. The work of separation is the energy to part one boundary into two faces in the same repeat, so it has no plastic work and no larger reconstruction. The faces are as the cut leaves them, and may keep part of the boundary. r²SCAN relaxed the faces on a coarser mesh, and their energy is on the bicrystal's. The values in PBEsol and RPBE are single points on r²SCAN's structures, scaled evenly to each method's own bulk volume. The bicrystal's mesh has 46 k-points, a Gaussian smearing of 0.15 eV is extrapolated to none, and the smooth cutoff's middle is 510 eV in r²SCAN, 480 eV in PBEsol and 480 eV in RPBE. The search for lower electronic states was on for these energies.", "search": "Potentials only proposed the structures. 5,303 trials, many with annealing, varied the grains' slide and the boundary's number of atoms, in repeats of up to 2 coincidence cells, at the crystal's own composition. Most ran on the learned potential NEP89, and the learned potential PET-MAD ranked the best. The first two searches, which were independent, did not end on the same energy. r²SCAN relaxed 5 candidates, and this is the lowest that ended soundly, or the simplest within 0.003 J/m² plus 0.7% of it. The cut is the weakest that the potential found among 133 flat and wavy ones, with the two weakest compared in r²SCAN.", "lab_check": "Our energies of conducting compounds' boundaries have no lab check, as we found no usable measurement.", "our_tests": "These are of samples from all our crystals. Of 62 boundaries searched again, about three times as long and from other seeds, 4 fell by 3 to 5% in energy and no other by over 1%. In 30, grains 1.7 times as thick changed the energy by 1.3% on average (at most 6.5%), and the excess volume by 0.03 Å (10% of its mean). Relaxing 13 again, with no symmetry and the program's own tolerances and test for saddles, left 12 within 0.5%, while one grain of the other transformed. On six, VASP's r²SCAN was within 3% of our DFT code's in the work of separation, and in the energy within 4%, or 0.003 J/m² for a twin of 0.02.", "doubts": ["Its work of separation is an upper bound, as a larger repeat or a further search may find a weaker cut.", "Some of these results are doubtful; see the notes after them."], "geometry": {"relation": "The upper grain is the lower one turned by 180° about the boundary's normal.", "disorientation_deg": 77, "lower_grain's_directions": {"x": "[2-1-1-3]"}, "r²SCAN_lattice_constants_A": [2.937, 2.937, 2.885], "in_series": ["twins by 180° about the boundary's normal"]}, "boundary_energy_J_m2": {"r²SCAN": 3.528, "PBEsol": 3.53, "RPBE": 2.972}, "work_of_separation_J_m2": {"r²SCAN": 3.42, "PBEsol": 3.64, "RPBE": 2.76}, "agreement": "The methods agree on the sign of the boundary's energy, and span 16% of r²SCAN's value. The methods agree on the sign of the work of separation, and span 26% of r²SCAN's value.", "r²SCAN_plain_faces": {"about": "r²SCAN relaxed the perfect crystal's slab, 14 Å thick or more and in its smallest repeat, at the flat cut on this plane that the potential found weakest. Where the grains' planes differ, it's the mean of their two slabs. The work to those faces is the work of that cleaving less the boundary's energy.", "work_of_cleaving_the_perfect_crystal_J_m2": 6.88, "work_of_separation_to_those_faces_J_m2": 3.35}, "r²SCAN_form": {"about": "A bond joins unlike atoms within 2.78 Å, so any between like atoms go uncounted. An atom is disturbed if its nearest shells, of twelve or more atoms, lie, as a root mean square, over a tenth of the shortest bond from their places in either grain. A hole's radius is the distance from its middle to the nearest nucleus. Counts are for one boundary.", "excess_volume_A3_per_A2": 0.68, "repeat_in_coincidence_cells": 2, "repeat's_area_A2": 75.8, "the_boundary's_plane_is": "no mirror or glide plane", "disturbed_atoms_per_nm2": 54.1, "net_bonds_missing_per_nm2": 23.8, "bonds_cut_in_separation_per_nm2": 11.9, "shortest_distances_A": {"bicrystal": {"N–N": 2.6, "N–Ta": 1.92, "Ta–Ta": 2.7}, "bulk": {"N–N": 2.88, "N–Ta": 2.23, "Ta–Ta": 2.88}}, "roomiest_hole's_radius_A": {"bicrystal": 2.43, "bulk": 1.84}}, "r²SCAN_sites": {"about": "The 12 most disturbed of the boundary's unlike sites, and then the bulk's.", "columns": ["element", "height_over_the_boundary_A", "in_each_repeat", "bonds", "shortest_bond_A", "mean_bond_A", "voronoi_volume_A3", "bader_charge_e"], "rows": [["Ta", -0.14, 1, 3, 1.92, 2.17, 14.8, 1.03], ["Ta", -0.03, 1, 3, 2.07, 2.09, 14.5, 1.28], ["N", -1.12, 1, 4, 1.92, 2.07, 11.6, -1.62], ["Ta", 0.35, 1, 5, 2.08, 2.2, 13.0, 1.75], ["N", 1.54, 1, 5, 2.07, 2.18, 12.6, -1.68], ["Ta", 0.31, 1, 4, 1.99, 2.08, 12.8, 1.59], ["N", 0.29, 1, 5, 2.05, 2.13, 11.6, -1.73], ["N", -1.09, 1, 5, 2.08, 2.12, 10.9, -1.7], ["N", 1.04, 1, 5, 2.06, 2.11, 11.0, -1.7], ["N", 0.33, 1, 5, 2.13, 2.26, 13.1, -1.68], ["N", 1.66, 1, 5, 2.05, 2.14, 11.8, -1.68], ["Ta", 1.09, 1, 4, 2.12, 2.18, 13.6, 1.28], ["Ta", "bulk", null, 6, 2.23, 2.23, 10.8, 1.66], ["N", "bulk", null, 6, 2.23, 2.23, 10.8, -1.66]]}, "r²SCAN_other_forms": [{"repeat_in_coincidence_cells": 2, "boundary_energy_J_m2": 3.624, "excess_volume_A3_per_A2": 0.7}, {"repeat_in_coincidence_cells": 1, "boundary_energy_J_m2": 3.638, "excess_volume_A3_per_A2": 0.66}], "r²SCAN_structure": {"about": "The relaxed bicrystal, in Cartesian Å. One boundary lies at z = 12.62, and the other at about 0.", "cell": [[8.233, 0.0, 0.0], [-1.121, 9.202, 0.0], [0.0, 0.0, 25.246]], "atoms": ["Ta 3.67 9.11 0.10", "Ta -0.11 9.16 0.23", "N 2.81 7.21 0.29", "Ta 4.67 6.35 0.31", "N 6.81 6.97 0.33", "Ta 1.82 5.24 0.35", "N 7.11 0.60 0.95", "N 2.90 0.40 1.04", "Ta 0.03 2.47 1.09", "N 1.96 3.22 1.54", "Ta 7.20 5.22 1.61", "N 6.30 3.24 1.66", "N 0.90 5.93 2.10", "Ta 6.09 7.95 2.12", "Ta 1.95 7.86 2.13", "N 5.24 5.87 2.21", "N -0.07 8.59 2.60", "N 4.02 8.57 2.65", "Ta 6.15 1.37 2.72", "Ta 2.11 1.37 2.75", "N 0.05 2.06 3.24", "Ta 1.12 4.07 3.29", "Ta 5.14 4.02 3.29", "N 4.14 2.04 3.33", "N 7.23 4.75 3.77", "Ta 4.11 6.70 3.85", "Ta -0.02 6.74 3.86", "N 3.14 4.72 3.88", "N 2.06 7.43 4.32", "N 6.16 7.46 4.34", "Ta 0.07 0.22 4.44", "Ta 4.19 0.20 4.45", "N 6.25 0.91 4.92", "N 2.13 0.91 4.92", "Ta 7.27 2.90 5.00", "Ta 3.16 2.89 5.03", "N 5.22 3.60 5.47", "N 1.10 3.60 5.48", "Ta 6.22 5.59 5.56", "Ta 2.11 5.58 5.58", "N 0.04 6.29 6.04", "N 4.16 6.31 6.04", "Ta 1.05 8.27 6.15", "Ta 5.17 8.27 6.16", "N -1.01 8.98 6.64", "N 3.12 8.98 6.64", "Ta 1.13 1.73 6.73", "Ta 5.26 1.74 6.74", "N 3.20 2.43 7.19", "N 7.31 2.44 7.20", "Ta 0.08 4.43 7.26", "Ta 4.21 4.44 7.27", "N 2.15 5.14 7.72", "N 6.26 5.14 7.73", "Ta 7.28 7.13 7.84", "Ta 3.16 7.13 7.86", "N 5.22 7.85 8.36", "N 1.08 7.84 8.36", "Ta 3.22 0.59 8.48", "Ta 7.37 0.61 8.51", "Ta 2.18 3.27 8.94", "N 5.32 1.32 8.94", "N 1.17 1.29 8.95", "Ta 6.31 3.31 9.00", "N 4.26 3.99 9.38", "N 0.11 3.97 9.42", "Ta 1.13 5.96 9.51", "Ta 5.25 6.02 9.53", "N 7.35 6.65 9.89", "N 3.23 6.67 9.96", "Ta 4.15 8.67 10.21", "Ta 0.07 8.58 10.24", "N 3.32 0.25 10.59", "N 7.53 0.26 10.71", "Ta 4.36 2.16 10.74", "Ta 0.18 2.21 10.83", "N 2.31 2.84 10.94", "Ta 3.18 4.79 11.10", "N 6.36 3.06 11.18", "Ta 7.30 4.96 11.19", "N 1.15 5.14 11.50", "N 5.20 5.47 11.53", "Ta 1.38 6.78 12.48", "Ta 4.25 6.99 12.60", "Ta 3.45 0.09 12.73", "Ta 7.23 0.04 12.85", "N 4.31 1.99 12.91", "Ta 2.44 2.85 12.93", "N 0.30 2.24 12.95", "Ta 5.29 3.96 12.97", "N 0.00 8.60 13.57", "N 4.21 8.81 13.66", "Ta 7.08 6.73 13.71", "N 5.15 5.98 14.17", "Ta -0.09 3.98 14.23", "N 0.81 5.97 14.28", "N 6.21 3.27 14.72", "Ta 1.02 1.26 14.75", "Ta 5.16 1.34 14.76", "N 1.87 3.33 14.84", "N 7.18 0.62 15.22", "N 3.09 0.63 15.28", "Ta 0.96 7.83 15.34", "Ta 5.00 7.84 15.37", "N 7.06 7.14 15.86", "Ta 6.00 5.13 15.91", "Ta 1.98 5.18 15.92", "N 2.97 7.16 15.95", "N -0.12 4.45 16.39", "Ta 3.00 2.51 16.47", "Ta 7.13 2.46 16.48", "N 3.97 4.48 16.50", "N 5.05 1.77 16.94", "N 0.95 1.74 16.96", "Ta 7.04 8.98 17.06", "Ta 2.92 9.00 17.07", "N 0.86 8.29 17.55", "N 4.98 8.29 17.55", "Ta -0.16 6.31 17.62", "Ta 3.95 6.31 17.66", "N 1.89 5.61 18.09", "N 6.02 5.60 18.10", "Ta 0.90 3.62 18.18", "Ta 5.00 3.62 18.20", "N 7.07 2.91 18.66", "N 2.95 2.90 18.66", "Ta 6.06 0.93 18.78", "Ta 1.94 0.93 18.78", "N 8.12 0.22 19.26", "N 4.00 0.23 19.26", "Ta 5.99 7.47 19.35", "Ta 1.85 7.46 19.37", "N 3.91 6.77 19.81", "N -0.20 6.76 19.82", "Ta 7.03 4.78 19.88", "Ta 2.90 4.76 19.89", "N 4.97 4.06 20.35", "N 0.85 4.06 20.35", "Ta -0.16 2.08 20.47", "Ta 3.96 2.07 20.48", "N 1.89 1.35 20.98", "N 6.03 1.36 20.98", "Ta 3.89 8.61 21.10", "Ta -0.26 8.59 21.13", "Ta 4.93 5.94 21.56", "N 1.79 7.89 21.57", "N 5.95 7.91 21.57", "Ta 0.80 5.89 21.62", "N 2.86 5.21 22.01", "N 7.00 5.23 22.04", "Ta 5.98 3.25 22.13", "Ta 1.87 3.18 22.15", "N -0.24 2.56 22.52", "N 3.88 2.53 22.59", "Ta 2.96 0.54 22.83", "Ta 7.05 0.63 22.86", "N 3.80 8.95 23.21", "N -0.42 8.94 23.34", "Ta 2.75 7.05 23.37", "Ta 6.93 7.00 23.45", "N 4.80 6.36 23.56", "Ta 3.93 4.41 23.72", "N 0.75 6.14 23.81", "Ta -0.19 4.24 23.82", "N 5.96 4.06 24.12", "N 1.91 3.73 24.16", "Ta 5.73 2.43 25.11", "Ta 2.87 2.21 25.22"]}, "notes_on_the_results": {"doubts": ["Few or none of the search's random starts led straight to this form, so a lower one may well exist.", "In r²SCAN and RPBE the cleaved cell is spin-polarised."]}, "run_times": ["search for the boundary's low forms, on the learned potential NEP89 (in LAMMPS) and the learned potential PET-MAD, 6 runs: 865 to 1,246 s each on 16 vCPUs (AMD EPYC, Intel Xeon).", "r²SCAN relaxation of the bulk, in our DFT code (2 atoms): 33 s on 16 vCPUs (AMD EPYC).", "r²SCAN relaxation of one form of the boundary, with single points of it and of the perfect crystal, in our DFT code, 2 runs (168 atoms): 2,573 to 3,038 s each on 32 vCPUs (Intel Xeon).", "r²SCAN relaxation of one form of the boundary, with single points of it and of the perfect crystal, in our DFT code, 3 runs (84 to 92 atoms): 1,285 to 1,734 s each on 16 vCPUs (AMD EPYC 9755, Intel Xeon).", "r²SCAN single points of the bicrystal and the perfect crystal, in our DFT code, in which at least one calculation stopped for want of memory: 6,776 s on 32 vCPUs (AMD EPYC 9755).", "r²SCAN single points of the bicrystal and the perfect crystal, in our DFT code, 3 runs (84 to 168 atoms): 69 to 196 s each on one H100.", "search for the weakest cut, on the learned potential PET-MAD (168 atoms): 201 s on 16 vCPUs (Intel Xeon).", "r²SCAN relaxation and single point of the cleaved cell, in our DFT code, in which at least one calculation stopped for want of memory, 2 runs (168 atoms): 1,844 to 2,199 s each on 32 vCPUs (AMD EPYC 9755, Intel Xeon).", "r²SCAN relaxation and single point of the cleaved cell, in our DFT code, 3 runs (50 to 168 atoms): 82 to 1,416 s each on one H100.", "PBEsol relaxation of the bulk, in our DFT code (2 atoms): 27 s on 16 vCPUs (AMD EPYC).", "PBEsol single points of the bicrystal and the perfect crystal, in our DFT code (168 atoms): 90 s on one H100.", "PBEsol single point of the cleaved cell, in our DFT code (168 atoms): 92 s on one H100.", "RPBE relaxation of the bulk, in our DFT code (2 atoms): 26 s on 16 vCPUs (AMD EPYC).", "RPBE single points of the bicrystal and the perfect crystal, in our DFT code (168 atoms): 99 s on one H100.", "RPBE single point of the cleaved cell, in our DFT code (168 atoms): 254 s on one H100.", "search for the perfect crystal's weakest flat cut, on the learned potential PET-MAD (50 atoms): 18 s on 8 vCPUs (Intel Xeon)."]}